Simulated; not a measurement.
{"material": "Pm-3m RbAu(110) on P-4m2 InGaSb₂(100) [zincblende (110)]", "family": "junctions of semiconductors and insulators", "design": {"substrate": "InGaSb2", "film": "RbAu", "fit": 1}, "method": "One abrupt interface between two stoichiometric slabs in vacuum, at 0 K, with the film strained to the substrate. Indices are on the axes of each space group's standard setting. Each crystal was relaxed beforehand in r²SCAN+rVV10 in VASP. The learned potential PET-MAD ranked its faces and endings, and with D3 chose the arrangement, and but for magnetic metals and some other magnets set the film's thinning and inner displacements and each slab's far face, which DFT holds as they are. r²SCAN+rVV10 in our DFT code (PAW, 480 eV, dipole correction) relaxed up to 6 Å on each side of the interface, and the same atoms of each slab alone, for up to three pairs of endings. The values are those of the pair with the highest work of separation less the cost of its two cuts, which is the potential's less what the bare slabs gain in DFT. Band edges are those of the unstrained bulk crystals in HSE06, plus any spin–orbit shift from r²SCAN in VASP, lined up by the atoms' potentials in each slab's middle, and followed to the interface along any field there.", "check_against_measurements": {"summary": "The valence offsets were compared with published measurements on 103 pairs, whatever face was measured, and the conduction offsets on 40, many of them derived from measured gaps. They were 0.91 and 0.93 eV off (root mean square). Half of the valence offsets were within 0.38 eV, but 19 missed by over 1 eV, and the worst by 3.9 eV. Sorted afterwards, those with a face that is said to be made neutral by a partly filled plane, or with a warning of a field, did no better than predicting no change, and those with a gap of over 6 eV were about 1.2 eV off. The work and the dipole are unchecked. About a fifth of the library was added after this comparison: most of its magnets, ordered alloys and semimetals, every crystal of over 24 atoms, and those with Pr, Nd or a noble gas.", "properties": {"valence offset": {"bar": "missed, with a mean error in a change of 0.92 eV, against a bar of 0.35 and 1.76 for predicting no change", "least_change_taken_as_resolved": "0.95 eV"}, "conduction offset": {"bar": "missed, with a mean error in a change of 0.70 eV, against a bar of 0.35 and 1.42 for predicting no change", "least_change_taken_as_resolved": "0.95 eV"}}}, "warnings": ["Under this face, InGaSb₂'s ordered cell has planes with unlike shares of In and Ga, where a random alloy's are alike. So its bare levels and the values belong to this ordering and ending, and needn't be the alloy's.", "InGaSb₂ is a small ordered cell, which stands for a crystal whose mixed atoms are usually disordered. Its gap and band edges may differ from a random one's by a few tenths of an eV.", "Nothing tests how far the two crystals would react in time, or whether this interface could be grown. Other faces, endings or oxygen contents can give very different values."], "caution": "Some of these results are doubtful; see the notes after them.", "substrate": {"formula": "InGaSb2", "space_group": "P-4m2", "lattice_lengths_A": [4.445, 4.445, 6.388], "face": "(100)", "cells_in_the_ending": 1, "outer_planes_before_relaxing": "GaSb, InSb at 2.2 Å", "on_the_relaxed_bare_face": "each element's outermost atom lies at a depth of 0.0 Å for Sb, 0.9 Å for Ga and 2.4 Å for In", "hse06_gap_eV": 0.11, "r2scan_rvv10_gap_without_spin_orbit_coupling_eV": 0.06, "spin_orbit_coupling_included": true, "bare_ionisation_energy_eV": 4.59, "bare_electron_affinity_eV": 4.47}, "film": {"formula": "RbAu", "space_group": "Pm-3m", "lattice_lengths_A": [4.047, 4.047, 4.047], "face": "(110)", "cells_in_the_ending": 1, "outer_planes_before_relaxing": "RbAu, RbAu at 2.9 Å", "on_the_relaxed_bare_face": "each element's outermost atom lies at a depth of 0.0 Å for Rb and 0.7 Å for Au", "note": "The lattice lengths are the unstrained crystal's, and the bare levels the strained film's.", "hse06_gap_eV": 0.18, "r2scan_rvv10_gap_without_spin_orbit_coupling_eV": 0.38, "spin_orbit_coupling_included": true, "bare_ionisation_energy_eV": 2.68, "bare_electron_affinity_eV": 2.5}, "fit": "4 cells of RbAu(110) on 3 of InGaSb₂(100), with [001] along [011], in 85.2 Å² and 124 atoms; the film is strained by −3.3% and −4.9% in the plane and +2.2% along its normal", "values": {"valence_offset_eV": -0.36, "conduction_offset_eV": -0.3, "work_of_separation_J_per_m2": 0.62, "shortest_distance_across_A": 2.49, "interface_dipole_eV": -2.27, "alignment": "a broken gap (type III), with the lower conduction edge in RbAu and the higher valence edge in InGaSb₂"}, "standard_errors": {"work_of_separation_J_per_m2": 0.01, "valence_offset_eV": 0.22, "conduction_offset_eV": 0.22, "interface_dipole_eV": 0.2, "shortest_distance_across_A": 0.11}, "definitions": {"valence_offset_eV": "The film's valence edge less the substrate's.", "conduction_offset_eV": "The film's conduction edge less the substrate's.", "work_of_separation_J_per_m2": "The energy to part the interface into two relaxed slabs, with the film still strained.", "shortest_distance_across_A": "The shortest distance between an atom of the substrate and one of the film.", "interface_dipole_eV": "How far joining raises the film's levels against the substrate's, from where a common vacuum level puts them.", "standard_errors": "Rough allowances for tied endings, a field in a slab, charge in r²SCAN's bands or a semimetal's gap on the k-mesh. They aren't statistical, and leave out the method's own error."}, "search": ["the learned potential PET-MAD, with D3's dispersion, relaxed 32 placings of 2 pairs of endings, and has a work of separation of 0.65 J/m² for this one", "InGaSb₂ ends, before relaxing and in one cell of its face, in GaSb, InSb at 2.2 Å", "RbAu ends, before relaxing and in one cell of its face, in RbAu, RbAu at 2.9 Å", "InGaSb₂'s indices are on its ordered cell's axes, and its (100) is the (110) face of its parent zincblende"], "other_endings": ["in the same DFT with InGaSb₂ ending in InSb, GaSb at 2.2 Å, which ranks 0.02 J/m² behind: valence offset −0.56 eV, conduction offset −0.49 eV, dipole −2.31 eV and work of separation 0.60 J/m², with a bare ionisation energy of 4.44 eV for InGaSb₂ and Au–In nearest across (its joined cell's furthest atom, of Rb, moved 1.49 Å; less sure, for charge in r²SCAN's own bands and a rearranged joined cell)", "another pair of endings ties with the first, in this ranking or in the potential's alone, so its values could have come first"], "bonding": "shortest distance across 2.49 Å (Au–Ga, the film's atom first); contacts within 1.17 times their covalent radii and 0.7 Å of both atoms' shortest: Au–Ga 2.3 per nm² at 2.49–2.52 Å, Au–Sb 2.3 per nm² at 2.87–2.92 Å, Rb–Ga 1.2 per nm² at 3.38 Å, Rb–Sb 4.7 per nm² at 3.42–3.88 Å", "structure": {"cell_A": [[4.445, 6.388, 0.0], [-8.889, 6.388, 0.0], [0.0, 0.0, 57.6]], "symbols": "In Sb Ga Sb In Sb Ga Sb In Sb Ga Sb In Sb Ga Sb In Sb Ga Sb In Sb Ga Sb In Sb Ga Sb In Sb Ga Sb In Sb Ga Sb In Sb Ga Sb In Sb Ga Sb In Sb Ga Sb In Sb Ga Sb In Sb Ga Sb In Sb Ga Sb Rb Au Rb Au Rb Au Rb Au Rb Au Rb Au Rb Au Rb Au Rb Au Rb Au Rb Au Rb Au Rb Au Rb Au Rb Au Rb Au Rb Au Rb Au Rb Au Rb Au Rb Au Rb Au Rb Au Rb Au Rb Au Rb Au Rb Au Rb Au Rb Au Rb Au Rb Au Rb Au", "substrate_atoms": 60, "positions_from_the_learned_potential_A": [[-4.45, 5.94, 7.64], [-2.23, 10.85, 6.89], [-2.22, 9.63, 9.27], [-4.44, 8.14, 9.33], [-4.44, 6.39, 11.55], [-2.22, 11.07, 11.55], [-2.22, 9.58, 13.77], [-4.44, 8.1, 13.77], [-4.44, 6.39, 15.99], [-2.22, 11.07, 15.99], [-2.22, 9.58, 18.22], [-4.44, 8.1, 18.22], [-4.44, 6.39, 20.44], [-2.22, 11.07, 20.44], [-2.2, 9.53, 22.61], [-4.45, 8.1, 22.67], [-4.43, 6.38, 24.9], [-2.19, 11.03, 24.78], [-2.48, 9.85, 27.13], [-4.46, 7.93, 27.27], [-4.45, 12.33, 7.64], [2.22, 4.46, 6.89], [2.23, 3.25, 9.27], [0.0, 1.75, 9.33], [0.0, 0.0, 11.55], [2.22, 4.68, 11.55], [2.22, 3.19, 13.77], [0.0, 1.71, 13.77], [0.0, 0.0, 15.99], [2.22, 4.68, 15.99], [2.22, 3.19, 18.22], [0.0, 1.71, 18.22], [0.0, 0.0, 20.44], [2.22, 4.68, 20.44], [2.19, 3.18, 22.62], [-0.03, 1.69, 22.66], [-4.44, 12.68, 24.82], [2.13, 4.7, 24.84], [-6.67, 8.94, 26.35], [0.06, 1.38, 27.23], [-0.01, 5.94, 7.64], [-2.23, 4.46, 6.89], [-2.22, 3.25, 9.27], [0.0, 8.14, 9.33], [-0.0, 6.39, 11.55], [-2.22, 4.68, 11.55], [-2.22, 3.19, 13.77], [-0.0, 8.1, 13.77], [-0.0, 6.39, 15.99], [-2.22, 4.68, 15.99], [-2.22, 3.19, 18.22], [-0.0, 8.1, 18.22], [-0.0, 6.39, 20.44], [-2.22, 4.68, 20.44], [-2.22, 3.2, 22.65], [0.02, 8.06, 22.74], [-0.07, 6.53, 25.15], [-2.19, 4.68, 24.87], [-1.99, 3.27, 27.11], [-0.0, 8.29, 27.5], [-1.14, 6.62, 50.71], [-2.26, 9.82, 50.45], [-3.36, 8.21, 47.66], [-0.03, 8.22, 47.8], [-1.14, 6.62, 44.83], [-2.25, 9.82, 44.83], [-3.36, 8.22, 41.91], [-0.03, 8.22, 41.91], [-1.14, 6.62, 38.98], [-2.25, 9.82, 38.98], [-3.36, 8.22, 36.06], [-0.03, 8.22, 36.06], [-1.5, 6.72, 33.22], [-2.02, 10.18, 33.02], [-2.9, 8.44, 30.3], [0.33, 7.09, 29.88], [-5.59, 9.81, 50.71], [2.19, 6.62, 50.45], [1.08, 5.02, 47.66], [-4.47, 11.41, 47.8], [-5.58, 9.82, 44.83], [2.2, 6.62, 44.83], [1.09, 5.02, 41.91], [-4.47, 11.41, 41.91], [-5.58, 9.82, 38.98], [2.2, 6.62, 38.98], [1.09, 5.02, 36.06], [-4.47, 11.41, 36.06], [-5.47, 9.56, 33.11], [1.46, 6.01, 32.04], [2.55, 4.65, 28.94], [-7.39, 5.49, 28.54], [-3.37, 3.43, 50.71], [-4.48, 6.62, 50.45], [-5.58, 5.02, 47.66], [-2.25, 5.02, 47.8], [-3.36, 3.43, 44.83], [-4.47, 6.62, 44.83], [-5.58, 5.02, 41.91], [-2.25, 5.02, 41.91], [-3.36, 3.43, 38.98], [-4.47, 6.62, 38.98], [-5.58, 5.02, 36.06], [-2.25, 5.02, 36.06], [-3.23, 3.13, 33.18], [-4.88, 6.21, 32.61], [-4.36, 4.84, 29.55], [-1.16, 5.11, 28.61], [-7.81, 6.62, 50.71], [-0.04, 3.43, 50.45], [-1.14, 1.83, 47.66], [-6.69, 8.22, 47.8], [-7.8, 6.62, 44.83], [-0.03, 3.43, 44.83], [-1.14, 1.83, 41.91], [-6.69, 8.22, 41.91], [-7.8, 6.62, 38.98], [-0.03, 3.43, 38.98], [-1.14, 1.83, 36.06], [-6.69, 8.22, 36.06], [-8.19, 6.65, 33.15], [0.14, 3.76, 33.15], [-0.87, 2.19, 30.4], [-6.45, 7.35, 30.4]], "relaxed_positions_A": [[-4.45, 5.94, 7.64], [-2.23, 10.85, 6.89], [-2.22, 9.63, 9.27], [-4.44, 8.14, 9.33], [-4.44, 6.39, 11.55], [-2.22, 11.07, 11.55], [-2.22, 9.58, 13.77], [-4.44, 8.1, 13.77], [-4.44, 6.39, 15.99], [-2.22, 11.07, 15.99], [-2.22, 9.58, 18.22], [-4.44, 8.1, 18.22], [-4.44, 6.39, 20.44], [-2.22, 11.07, 20.44], [-2.19, 9.53, 22.6], [-4.45, 8.1, 22.68], [-4.41, 6.38, 24.91], [-2.17, 11.03, 24.77], [-2.43, 9.82, 27.12], [-4.44, 7.94, 27.29], [-4.45, 12.33, 7.64], [2.22, 4.46, 6.89], [2.23, 3.25, 9.27], [0.0, 1.75, 9.33], [0.0, 0.0, 11.55], [2.22, 4.68, 11.55], [2.22, 3.19, 13.77], [0.0, 1.71, 13.77], [0.0, 0.0, 15.99], [2.22, 4.68, 15.99], [2.22, 3.19, 18.22], [0.0, 1.71, 18.22], [0.0, 0.0, 20.44], [2.22, 4.68, 20.44], [2.19, 3.19, 22.63], [-0.03, 1.7, 22.66], [-4.43, 12.66, 24.8], [2.12, 4.71, 24.85], [-6.65, 8.95, 26.39], [0.03, 1.4, 27.18], [-0.01, 5.94, 7.64], [-2.23, 4.46, 6.89], [-2.22, 3.25, 9.27], [0.0, 8.14, 9.33], [0.0, 6.39, 11.55], [-2.22, 4.68, 11.55], [-2.22, 3.19, 13.77], [0.0, 8.1, 13.77], [0.0, 6.39, 15.99], [-2.22, 4.68, 15.99], [-2.22, 3.19, 18.22], [0.0, 8.1, 18.22], [0.0, 6.39, 20.44], [-2.22, 4.68, 20.44], [-2.22, 3.22, 22.66], [0.04, 8.06, 22.73], [-0.06, 6.59, 25.18], [-2.15, 4.71, 24.88], [-2.08, 3.28, 27.13], [-0.0, 8.28, 27.52], [-1.09, 6.59, 50.71], [-2.2, 9.78, 50.45], [-3.3, 8.18, 47.66], [0.03, 8.18, 47.8], [-1.08, 6.59, 44.83], [-2.19, 9.78, 44.83], [-3.3, 8.19, 41.91], [0.03, 8.19, 41.91], [-1.08, 6.59, 38.98], [-2.19, 9.78, 38.98], [-3.3, 8.19, 36.06], [0.03, 8.19, 36.06], [-1.45, 6.67, 33.21], [-1.98, 10.2, 33.0], [-2.9, 8.4, 30.31], [0.12, 6.89, 30.03], [-5.53, 9.78, 50.71], [2.24, 6.59, 50.45], [1.14, 4.99, 47.66], [-4.41, 11.38, 47.8], [-5.52, 9.78, 44.83], [2.25, 6.59, 44.83], [1.14, 4.99, 41.91], [-4.41, 11.38, 41.91], [-5.52, 9.78, 38.98], [2.25, 6.59, 38.98], [1.14, 4.99, 36.06], [-4.41, 11.38, 36.06], [-5.45, 9.55, 33.1], [1.64, 6.06, 32.21], [2.43, 4.71, 28.99], [-7.46, 5.53, 28.39], [-3.31, 3.39, 50.71], [-4.42, 6.59, 50.45], [-5.53, 4.99, 47.66], [-2.19, 4.99, 47.8], [-3.3, 3.39, 44.83], [-4.41, 6.59, 44.83], [-5.52, 4.99, 41.91], [-2.19, 4.99, 41.91], [-3.3, 3.39, 38.98], [-4.41, 6.59, 38.98], [-5.52, 4.99, 36.06], [-2.19, 4.99, 36.06], [-3.2, 3.1, 33.16], [-4.85, 6.21, 32.63], [-4.43, 4.81, 29.58], [-1.25, 4.93, 28.8], [-7.75, 6.59, 50.71], [0.02, 3.4, 50.45], [-1.08, 1.79, 47.66], [-6.64, 8.18, 47.8], [-7.75, 6.59, 44.83], [0.03, 3.39, 44.83], [-1.08, 1.8, 41.91], [-6.64, 8.19, 41.91], [-7.75, 6.59, 38.98], [0.03, 3.39, 38.98], [-1.08, 1.8, 36.06], [-6.64, 8.19, 36.06], [-8.16, 6.67, 33.18], [0.17, 3.77, 33.11], [-0.88, 2.05, 30.41], [-6.44, 7.32, 30.36]], "largest_force_eV_per_A": 0.046}, "notes_on_the_results": {"warnings": ["r²SCAN inverts InGaSb₂'s bands, at least with spin–orbit coupling, so its shifts are those of its p and s levels at Γ, which were told apart once beforehand. Its edges are less sure for that.", "In r²SCAN's narrower gaps the two crystals' bands overlap, so charge that passes between them may make the offsets too small.", "The joined cell has rearranged, moving an atom of Au in RbAu by 2.4 Å, and another search could end elsewhere."]}, "run_times": ["structure search with the learned potential PET-MAD and D3 (124 atoms): 243 s on 16 vCPUs (AMD EPYC).", "r²SCAN+rVV10 potentials and edges of a bulk crystal in our DFT code, 2 runs (2 to 4 atoms): 3 to 4 s each on 16 vCPUs (AMD EPYC).", "HSE06 band edges of a bulk crystal in our DFT code, 2 runs (2 to 4 atoms): 4 to 6 s each on 16 vCPUs (AMD EPYC).", "r²SCAN+rVV10 relaxation of a slab in our DFT code, 5 runs (60 to 124 atoms): 69 to 424 s each on 16 vCPUs (AMD EPYC, Intel Xeon).", "r²SCAN+rVV10 single point of a slab in our DFT code, 5 runs (60 to 124 atoms): 35 to 245 s each on 16 vCPUs (AMD EPYC, Intel Xeon)."]}